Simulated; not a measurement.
{"reaction": "Hf(CH3O)3Cp + SiH(NH2)3 → HfH(CH3O)2Cp + Si(NH2)3(OCH3)", "site": "SiH(NH2)3 stands for a hydride on nitride. The surface is silicon nitride.", "what": "Exchange. It breaks Hf–O and Si–H, and makes Hf–H and Si–O.", "abbreviations": {"Cp": "cyclopentadienyl, C5H5"}, "about": "In area-selective deposition, unwanted growth often starts at a few sites or flaws of the surface that should stay bare. This is one first reaction at such a site, of a precursor, a fragment of one, an inhibitor, a co-reactant or a by-product. The second reactant is a small molecule that stands for one site of a surface, and its other groups only cap the bonds that would go on into the solid. It's free in the gas, so it lacks the solid's stiffness, crowding and neighbouring sites, and a cap that bends round and binds can set a value or a trend. Each molecule is taken as a monomer, though some dimerise, as many of Al's do. The entropies and rates are those of two free molecules, so they don't give a chance of sticking to a surface. The reaction was listed by rule, so the same pair may react faster in another way, and its molecules may never have been made. A complex may be held by a cap, and needn't be the lowest. Formulas show which atoms were joined at the start, and no multiple bonds.", "method": {"program": "PySCF 2.15.1, in Gaussian basis sets with density fitting. Elements beyond Kr have scalar-relativistic core potentials, and lighter ones no relativity.", "search": "The learned potential OrbMol-v2 searched each molecule's shapes, conformers and spins. It sought the path from random guesses with the bonds half made, and by drawing the free molecules together, and followed each saddle down on both sides. Isomers of one complex are taken to interconvert freely.", "structures": "The lowest few forms of each molecule and the lowest path's saddles were relaxed in ωB97X-D3(BJ), in def2-TZVP with def2-SVP on C and H. So were that path's intermediates, and the reactants' complex and the deepest one where the potential binds them by over 34 kJ/mol, in one whole spin. That functional also gave the harmonic vibrations (by finite differences), the dipoles, the Mayer bond orders and the Hirshfeld charges, whose free atoms are spherical, spin-restricted Hartree–Fock ones.", "energies": "Single points on those structures in def2-TZVPD, with no counterpoise correction. ωB97M-V is the main method, and each molecule has the spin that is lowest in it. Open shells are unrestricted, and so is a singlet saddle, pair's complex or molecule with a partly filled d shell, where ωB97X-D3(BJ) finds that lower. Those states were tested for stability only in that functional, from which the others start. The d⁰ molecules of Cr, Ru and Os were tested too, unless a doubt says otherwise, but are taken as open shells only where all four functionals prefer that by 8 kJ/mol or more, since exact exchange favours it. Other singlet molecules are restricted and untested. r²SCAN has no exact exchange, and usually puts barriers too low. Spin–orbit coupling is left out, but for the levels of free O, OH and halogen atoms, which are from separate first-order PBE0 runs in our DFT code.", "thermal_terms": "Ideal gases at 1 bar, of rigid rotors with unscaled harmonic vibrations, each in one conformer. The entropy of modes under about 100 cm⁻¹ is damped by Grimme's formula. All the methods share these terms.", "rates": "Transition-state theory from the free reactants over each saddle, with Eckart's tunnelling. That is in series with their meeting, as hard spheres 5 Å across, and with the products' parting, by detailed balance with such a meeting (or for a single product, with its falling apart at kT/h). They're forward rates, in the limit of high pressure, with any complex in a steady state. An error of 10 kJ/mol changes one eightfold at 300 °C. The shared entropies' error can be tenfold too, and isn't in the spread."}, "known_errors": ["Against measurements on small molecules, ωB97M-V missed three of our five marks. Its reaction enthalpies are off by 7 kJ/mol on average (8%) in 27 cases with no transition metal, which passed, and by 20 (24%) in 14 with one, which missed. Its 16 rates of abstraction are off threefold on average, which passed. Its 12 other rates are off twentyfold, and their changes between like cases by 106%, which missed. The worst are its only two of transition metals: Ti(NMe2)4 with NH3 is ten million times too slow, for no known reason, and Fe(CO)4 with H2, which changes spin, 20,000 times too fast. Its 20 activation energies are off by 7 kJ/mol (42%), which missed. In that order CCSD(T), which lacks that Ti case, is off by 6%, 16%, elevenfold, eightfold and 21%. Four more cases have no calculated rate. Nearly all the rates are of silanes and germanes, and none is of Mo, W, Ru, Rh or Ir, nor of an exchange between centres, a silylation, an addition to an oxo or a transfer of O.", "In 47 random cases with a rate, most of them small, a separate search from other random starts gave one over ten times higher in 1 (2%), by 300,000 times, and over ten times lower in 2.", "DFT refines only the potential's lowest saddle for a stage, unless that fails. ", "No site's model was checked against a measurement on a surface. So a small difference between two sites may be chance."], "molecules": {"Hf(CH3O)3Cp": {"spin": "singlet", "reacting_bonds": ["Hf–O 1.94 Å, order 1.02"], "charges_e": ["Hf +0.73"], "dipole_D": 1.52, "symmetry_number": 1}, "SiH(NH2)3": {"spin": "singlet", "reacting_bonds": ["Si–H 1.49 Å, order 0.95"], "charges_e": ["Si +0.42"], "dipole_D": 1.11, "symmetry_number": 1}, "HfH(CH3O)2Cp": {"spin": "singlet", "reacting_bonds": ["Hf–H 1.86 Å, order 0.96"], "charges_e": ["Hf +0.62"], "dipole_D": 2.6, "symmetry_number": 1}, "Si(NH2)3(OCH3)": {"spin": "singlet", "reacting_bonds": ["Si–O 1.65 Å, order 1.14"], "charges_e": ["Si +0.49"], "dipole_D": 1.19, "symmetry_number": 1}}, "reaction_enthalpy_at_298_K_kJ_mol": {"ωB97M-V": 27.9, "PW6B95-D3(BJ)": 34.5, "PBE0-D3(BJ)": 32.8, "r²SCAN-D4": 34.2, "range": "6.6 kJ/mol, 20% of their mean size", "signs": "agree"}, "of_which_zero_point_kJ_mol": -0.9, "reaction_entropy_at_298_K_J_mol_K": 0.5, "ωB97M-V_reaction_free_energy_at_1_bar_kJ_mol": {"100 °C": 27.3, "200 °C": 26.6, "300 °C": 25.8, "400 °C": 24.8}, "paths": [{"whole_spin": "singlet", "tries": 272, "path": "The lowest found. A lower one may exist.", "stages": [{"imaginary_mode_cm-1": "86i", "enthalpy_over_the_free_reactants_at_298_K_kJ_mol": {"ωB97M-V": -10.7, "PW6B95-D3(BJ)": -14.8, "PBE0-D3(BJ)": -7.1, "r²SCAN-D4": -6.9, "range": "7.9 kJ/mol, 80% of their mean size", "signs": "agree"}, "of_which_zero_point_kJ_mol": 13.6, "entropy_at_298_K_J_mol_K": -234.1, "parting": ["Hf–O 2.28 Å, order 0.37", "Si–H 1.62 Å, order 0.63"], "forming": ["Hf–H 2.10 Å, order 0.31", "Si–O 1.80 Å, order 0.73"], "other_bonds_between_the_two": ["Hf–Si 2.86 Å, order 0.23", "Hf–N 2.37 Å, order 0.43"], "charge_on_the_first_reactants_atoms_e": -0.03, "structure_Å": "Hf 0.00 0.00 0.00; C -0.22 0.43 3.23; H -0.10 -0.53 3.77; H -1.28 0.72 3.30; H 0.38 1.19 3.78; O 0.20 0.33 1.91; C 1.54 2.39 -1.60; H 1.91 3.26 -1.03; H 2.33 2.10 -2.31; H 0.66 2.73 -2.20; O 1.21 1.35 -0.75; C 1.53 -0.96 -2.68; H 0.99 -0.22 -3.29; H 1.82 -1.81 -3.33; H 2.43 -0.49 -2.27; O 0.67 -1.43 -1.65; C -1.74 1.69 -0.76; H -1.41 2.72 -0.88; C -1.70 0.68 -1.75; H -1.34 0.79 -2.77; C -2.19 -0.52 -1.17; H -2.26 -1.48 -1.67; C -2.52 -0.25 0.18; H -2.90 -0.96 0.91; C -2.24 1.12 0.43; H -2.37 1.63 1.39; N 2.75 -3.04 0.53; H 3.18 -3.95 0.42; H 3.28 -2.43 1.13; Si 1.40 -2.46 -0.37; H 1.83 -1.02 0.22; N -0.13 -2.30 0.56; H -0.90 -2.89 0.24; H -0.01 -2.42 1.56; N 1.30 -3.84 -1.43; H 0.63 -3.89 -2.18; H 1.74 -4.72 -1.25"}], "lowest_complexes_found": [{"what": "the reactants' complex", "enthalpy_over_the_free_reactants_at_298_K_kJ_mol": {"ωB97M-V": -47.2, "PW6B95-D3(BJ)": -44.1, "PBE0-D3(BJ)": -39.8, "r²SCAN-D4": -41.5, "range": "7.4 kJ/mol, 17% of their mean size", "signs": "agree"}, "entropy_at_298_K_J_mol_K": -208.3, "parting": ["Hf–O 1.99 Å, order 0.85", "Si–H 1.48 Å, order 0.96"], "forming": ["Hf–H 3.73 Å, order 0.00", "Si–O 2.81 Å, order 0.04"], "other_bonds_between_the_two": ["Hf–N 2.42 Å, order 0.35"], "charge_on_the_first_reactants_atoms_e": -0.13}]}], "rates": {"°C": [100, 200, 300, 400], "log10_rate_constant_cm3_per_molecule_and_s": {"ωB97M-V": [-17.1, -17.1, -17.1, -17.0], "PW6B95-D3(BJ)": [-16.5, -16.6, -16.7, -16.7], "PBE0-D3(BJ)": [-17.6, -17.5, -17.4, -17.3], "r²SCAN-D4": [-17.6, -17.5, -17.4, -17.3], "range": [1.1, 0.9, 0.7, 0.6]}, "ωB97M-V_log10_chance_per_collision": [-7.5, -7.6, -7.6, -7.6], "ωB97M-V_limited_at_300_°C_by": "a saddle", "ωB97M-V_tunnelling_factor_at_the_highest_saddle": [1.0, 1.0, 1.0, 1.0]}, "doubts": ["Some of these results are doubtful; see the notes after them."], "notes_on_the_results": {"doubts": ["The highest saddle is also held by another of the model's groups (Hf–N 2.37 Å, order 0.43). Unless that is a neighbouring group of the site itself, a surface may not offer it, so the saddle may lie too low.", "Its highest saddle lies below the free reactants in electronic energy, where transition-state theory overstates the rate. No barrier was sought on the way into the complex before it."]}, "run_times": ["search over shapes, conformers and spins, with the learned potential OrbMol-v2 (26 atoms): 138 s on 16 vCPUs (AMD EPYC).", "ωB97X-D3(BJ) relaxations and vibrations, and single points in four functionals, in PySCF (26 atoms): 2,390 s on 16 vCPUs (AMD EPYC).", "search over shapes, conformers and spins, with the learned potential OrbMol-v2, 3 runs (11 to 22 atoms): 30 to 126 s each on 4 vCPUs (AMD EPYC).", "ωB97X-D3(BJ) relaxations and vibrations, and single points in four functionals, in PySCF, 3 runs (11 to 22 atoms): 147 to 2,442 s each on 8 vCPUs (AMD EPYC).", "search for a reaction's path, with the learned potential OrbMol-v2, 2 runs (37 atoms): 2,835 to 5,313 s each on 16 vCPUs (AMD EPYC, Intel Xeon).", "ωB97X-D3(BJ) saddle search and vibrations, and single points in four functionals, in PySCF (37 atoms): 5,668 s on 32 vCPUs (AMD EPYC).", "ωB97X-D3(BJ) relaxation of a complex, its vibrations, and single points in four functionals, in PySCF (37 atoms): 7,349 s on 32 vCPUs (AMD EPYC)."]}